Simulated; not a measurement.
{"title": "Diffusion of Ge through Ti₅Si₃, as an interstitial", "series": ["Ge in silicides, between the sites", "Guests in Ti₅Si₃, between the sites"], "method": "Plane-wave PAW DFT in our DFT code, in a neutral periodic cell of the ideal crystal, of fixed size, at 0 K, with no zero-point energy or spin–orbit coupling. The learned potential PET-OMat-S 1.0 proposed starting structures, and gives none of the values. r²SCAN relaxed them with quicker settings: a 2×2×2 k-mesh, a smearing of 0.2 eV, coarser grids, larger cores for a host's late metals, and plane waves that fade out around 390 eV. r²SCAN's energies are single points at those structures, on a 5×5×5 mesh (interpolated from a coarser one) with that cutoff at 390 eV and a search for lower electronic and magnetic states, and are extrapolated from a smearing of 0.1 eV to none. PBEsol, RPBE and optB86b-vdW gave single points on the coarse mesh, with spin only where r²SCAN has moments and with those structures stretched to each one's own lattice, and take r²SCAN's correction for the mesh.", "search": "The potential found 14 forms and tried 82 paths between them. r²SCAN then made 15 relaxations, screened the saddles that could matter by single points, and made 3 climbing-image elastic bands, from bent starts. No saddle's vibrations were calculated. The search lets the guest push out a host atom that stays near, but adds no other defect to the ideal crystal. This is diffusion through the perfect lattice, while in a real film grain boundaries are often much faster.", "definitions": "The migration barrier is the highest saddle of the lowest path found on which the guest can travel without end, over the defect's lowest form. The highest saddle over the guest's own element is the solution energy plus the barrier. The guest comes from diamond-cubic Ge. A relaxation volume is by how much the defect would swell the crystal at a fixed shape (which the bulk modulus also assumes), and directions are on the conventional cell's three axes.", "known_errors": "Interstitials' barriers in compounds haven't been checked against measurements. In tests, a final mesh 1.6 times as dense moved 9 barriers by 0.01 eV on average (0.4% of their size, and 0.03 eV at most), and 21 vacancies' formation energies by 0.03 eV on average (1.4% of their size, and 0.13 eV at most). Cells of twice the size moved 14 barriers by 0.09 eV on average (3.0% of their size, and 0.39 eV at most), and 12 vacancies' formation energies by 0.07 eV on average (2.3% of their size, and 0.29 eV at most). VASP in our DFT code's place moved 7 barriers by 0.01 eV on average (0.3% of their size, and 0.02 eV at most), and 4 vacancies' formation energies by 0.01 eV on average (0.3% of their size, and 0.02 eV at most). The search can miss a lower path or form. Of 53 routes that a test searched again, twice as hard and with other potentials, 4 ended with a saddle or a resting form over 0.1 eV lower, and 2 with one that much higher, by up to 23% of the barrier. ", "host": {"name": "Ti₅Si₃", "structure": "Mn₅Si₃ type", "space_group": "P6_3/mcm (193)", "r²SCAN lattice constants, Å": [7.444, 7.444, 5.113], "r²SCAN bulk modulus, GPa": 148, "supercell": "144 sites, at least 12.89 Å from their images", "formation energy, eV per atom": {"r²SCAN": -0.81, "PBEsol": -0.84, "RPBE": -0.75, "optB86b-vdW": -0.78}, "r²SCAN chemical potentials, in eV from the pure elements'": {"Ti-rich": {"Ti": 0.0, "Si": -2.17}, "Si-rich": {"Ti": -1.3, "Si": 0.0}}}, "values": {"migration barrier, eV": {"r²SCAN": 2.5, "PBEsol": 2.47, "RPBE": 2.41, "optB86b-vdW": 2.42}, "solution energy, eV": {"r²SCAN": -0.1, "PBEsol": -0.36, "RPBE": -0.08, "optB86b-vdW": -0.31}, "highest saddle over the guest's own element, eV": {"r²SCAN": 2.4, "PBEsol": 2.11, "RPBE": 2.33, "optB86b-vdW": 2.1}, "directions": "That barrier is for travel along [0 0 1] or any equivalent.", "migration barrier in all three dimensions (an upper bound), eV": {"r²SCAN": 5.19, "PBEsol": 5.11, "RPBE": 4.86, "optB86b-vdW": 5.02}, "with the guest never resting on a host atom's site": {"lowest such form over the lowest of all, eV": {"r²SCAN": 0.04, "PBEsol": 0.06, "RPBE": 0.09, "optB86b-vdW": 0.07}, "migration barrier from that form, eV": {"r²SCAN": 2.46, "PBEsol": 2.41, "RPBE": 2.32, "optB86b-vdW": 2.35}}, "agreement": "r²SCAN, PBEsol, RPBE and optB86b-vdW put the migration barrier from 2.41 to 2.50 eV, a spread of 4% of r²SCAN's value."}, "rates": {"about": "Each is log₁₀ of a rate in s⁻¹, as ν exp(−E/kT) with that functional's energy. ν is 4.9 THz, the frequency in a sine-shaped well of the limiting hop's r²SCAN height, length and mass. That leaves out the entropy and the number of equivalent hops, which can add two or more decades, and an error of 0.1 eV is 0.75 decades at 400 °C.", "one interstitial's passages over the highest saddle": {"100 °C": {"r²SCAN": -21.1, "PBEsol": -20.6, "RPBE": -19.8, "optB86b-vdW": -19.9}, "400 °C": {"r²SCAN": -6.0, "PBEsol": -5.8, "RPBE": -5.3, "optB86b-vdW": -5.4}, "800 °C": {"r²SCAN": 1.0, "PBEsol": 1.1, "RPBE": 1.4, "optB86b-vdW": 1.3}}}, "the lowest form, in r²SCAN": {"form": "The guest is on a site of Si, 0.02 Å from its centre. An atom of Si (3.2 Å from the guest) lies off the sites, 2.41 Å from an atom of Ti.", "guest's nearest atoms' distances, Å": {"Ti": [2.61, 2.61, 2.64, 2.64, 2.64, 2.65, 2.69, 2.82, 2.86], "Si": [3.01, 3.04, 3.2]}, "guest's moment, μB": 0.0, "relaxation volume, Å³": 14.6, "atoms around the guest (x y z from it, Å)": "Ti 2.47 -0.84 0.10; Ti -0.51 -2.56 0.10; Ti 1.47 1.77 -1.29; Ti -2.27 -0.39 -1.29; Ti 1.48 1.77 1.28; Ti -2.28 -0.40 1.28; Ti -1.35 2.33 0.00; Ti 0.54 -0.93 2.60; Ti 0.48 -0.84 -2.70; Si -0.80 1.39 2.56; Si -0.81 1.41 -2.57; Si 1.46 -2.54 -1.29"}, "the highest saddle, in r²SCAN": {"on a hop in which": "the guest moves 2.56 Å", "guest's nearest atoms' distances, Å": {"Ti": [2.33, 2.33, 2.33], "Si": [2.94, 2.95, 2.97]}, "guest's moment, μB": 0.0, "relaxation volume, Å³": 19.0, "atoms around the guest (x y z from it, Å)": "Ti 1.17 -2.01 0.00; Ti -2.33 0.02 0.00; Ti 1.15 2.03 0.00; Si -1.48 -2.54 0.00; Si 2.95 0.01 0.00; Si -1.48 2.58 0.00; Ti -0.93 -1.60 -2.51; Ti -0.93 -1.60 2.51; Ti 1.86 0.01 2.51; Ti 1.86 0.01 -2.51; Ti -0.94 1.63 -2.51; Ti -0.94 1.63 2.51"}, "path": {"about": "Energies here are r²SCAN's with the quicker settings, over form A, which is the lowest with the final ones. These hops can be repeated without end, and each round advances the guest by 2.56 Å along [0 0 1] on average.", "forms": {"A": {"energy, eV": 0.0, "form": "The guest is on a site of Si, 0.02 Å from its centre. An atom of Si (3.2 Å from the guest) lies off the sites, 2.41 Å from an atom of Ti."}, "B": {"energy, eV": 0.04, "form": "The guest lies off the sites, 2.26 Å from the nearest."}}, "hops": [{"from": "B", "to": "B", "in which": "the guest moves 2.56 Å", "top, eV": 2.42}]}, "run_times": ["r²SCAN relaxation of the perfect supercell, in our DFT code (144 atoms): 132 s on 16 vCPUs (AMD EPYC).", "r²SCAN single points at the full cutoff, on the fine mesh with a search for lower electronic states, and on the coarse mesh, in our DFT code, 5 runs (144 to 145 atoms): 1,320 to 4,611 s each on 32 vCPUs (AMD EPYC, Intel Xeon).", "single points in PBEsol, RPBE, optB86b-vdW, in our DFT code, 2 runs (144 to 145 atoms): 230 to 1,110 s each on 8 vCPUs (AMD EPYC).", "relaxations of a reference crystal or molecule in each functional, in our DFT code, 8 runs (2 to 16 atoms): 5 to 34 s each on 8 vCPUs (AMD EPYC).", "a search for forms and paths with the learned potential PET-OMat-S 1.0, which only proposes structures, 2 runs (145 atoms): 1,770 to 2,971 s each on 8 vCPUs (AMD EPYC, Intel Xeon).", "a stretch of the search for the lowest path, which is many r²SCAN relaxations and elastic bands, in our DFT code, 4 runs (145 atoms): 3 to 3,057 s each on 16 vCPUs (AMD EPYC, AMD EPYC 9755, Intel Xeon)."]}